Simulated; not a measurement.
{"property": "nucleation of a metal on a surface: a small cluster, flat against heaped", "metal": "Sb", "atoms": 6, "substrate": "bare ZrN(100)", "series": ["Sb clusters on bare ZrN(100), by the number of atoms", "Clusters of 6 atoms on bare ZrN(100), by the metal", "Clusters of 6 Sb atoms, by the substrate"], "slab": "The slab was cut from the bulk crystal, with 4 atomic layers. The lowest 2 are held at the bulk's places. Its cell has 104 atoms. ", "method": "Plane-wave PAW DFT, with a dipole correction, a 3×3 k-mesh and 0.15 eV of Gaussian smearing, from which the energies are extrapolated to none. r²SCAN+rVV10 (cutoff 510 eV) chose the structures. RPBE (510 eV) and PBEsol (510 eV) relaxed those again wherever they give a value, with no wider search. All are on r²SCAN+rVV10's lattice. In the DFT code each final energy had a search for lower electronic states with collinear spins, which doesn't try every magnetic order. There is no spin–orbit, zero-point or thermal term, and no vibrations were calculated. The free atom is in each method's lowest state, which needn't be the real atom's.", "search": "The learned potentials PET-MAD-S v1.6.0 and PET-OMat-S v1.0.0 (with D3) and a third one relaxed 570 random, grown and altered starts, and any that split or came within 4.3 Å of its periodic image was dropped. r²SCAN+rVV10 at 450 eV on a 2×2 k-mesh shifted off Γ began to relax 24 of their low structures, and went on with 3, of which 2 had the full settings. A potential also chose some of the relaxations' steps, but every structure here ends on DFT's own forces (at most 0.06 eV/Å, or 0.08 in the other relaxed methods).", "definitions": "A cluster is heaped if an atom sits on top of others, or stands over 1.2 Å above one and clearly further from the slab, so an upright one counts. Any other is called flat, and can be tilted, puckered or even three-dimensional. Either may be a saddle. One under which a bond of the slab has parted counts apart, as reacted. Reactions, alloying and defects weren't searched for. But for their difference, the energies are of the lower of flat and heaped, and a positive binding is a gain.", "known_errors": "This method missed our own marks against measurements. In r²SCAN+rVV10, dimers' binding on metals had a median error of 47% (0.09 eV; always guessing the measured median gives 34%), too strong in 6 of 14, with the right sign in 10 of 11 changes over 0.1 eV. Lone atoms' binding, nearly all on metals, had a median error of 26% (0.53 eV; always guessing the measured median gives 15%), too strong in 21 of 26, with the right sign in 48 of 62 changes over 0.1 eV. Whether the flat cluster of six is the lower gave the observed wetting in 50 of 59 pairs, and wrongly said 'wets' in 9 and 'does not wet' in 0, while guessing that metals alone are wetted gets 50. No nitride, silica or passivated face was among these. A search of twice the effort from another seed, on 25 random pairs of this sort, ended over 0.1 eV lower for 8 of 129 structures and as much higher for 1 (by at most 1.2 eV, or 11% of that one's binding against free atoms). It found 6 forms that the first hadn't, and missed 3. With a denser mesh (and a metal one layer thicker) or a wider sheet, the binding per atom of 12 clusters of four against free atoms moved by at most 0.09 eV (2%). Heaped less flat moved by at most 0.11 eV (10% of its mean size), but for one case whose new search missed the lowest heap, by 2.0 eV.", "doubts": ["Some of these results are doubtful; see the notes after them."], "note": "Its flat form's atoms differ in height by 0.9 Å, so that form isn't a level layer.", "energies_eV": {"heaped less flat, for the whole cluster (positive if flat is lower)": {"r²SCAN+rVV10": 0.28, "RPBE": -0.22, "PBEsol": 0.25}, "binding per atom, against lone adatoms": {"r²SCAN+rVV10": -0.14, "RPBE": 0.03, "PBEsol": -0.12}, "binding of the last atom, against a lone adatom": {"r²SCAN+rVV10": -0.26, "RPBE": -0.1, "PBEsol": -0.2}, "binding per atom, against free atoms": {"r²SCAN+rVV10": 3.34, "RPBE": 2.61, "PBEsol": 3.39}, "binding against two clusters, of 4 and 2 atoms": {"r²SCAN+rVV10": -0.05, "RPBE": -0.22, "PBEsol": 0.34}, "binding against two clusters, of 3 and 3 atoms": {"r²SCAN+rVV10": 0.4, "RPBE": -0.04, "PBEsol": 0.5}}, "agreement_on_the_sign": {"heaped less flat, for the whole cluster (positive if flat is lower)": "the methods disagree", "binding per atom, against lone adatoms": "too close to tell, as a value is within 0.04 eV of zero"}, "structures_in_r²SCAN+rVV10": {"surface_cell_ang": [[11.67, 0.0], [0.0, 11.67]], "flat": {"shape": "planar", "raised_atoms": 0, "distances_between_neighbours_ang": [2.83, 2.83, 2.86, 2.86, 3.61, 3.65], "each_atom's_nearest_in_the_slab_ang": ["Zr 3.12, Zr 3.12, N 3.45, N 3.46", "Zr 3.06, Zr 3.17, N 3.39", "Zr 3.09, Zr 3.17, N 3.38", "Zr 3.11, Zr 3.16, N 3.45, N 3.57", "N 2.18", "N 2.18"], "heights_over_the_clean_slab's_highest_atom_but_H_ang": [2.85, 2.82, 2.9, 2.94, 2.0, 2.0], "largest_move_of_a_slab_atom_but_H_ang": 0.61, "bader_charge_e": -2.25, "atoms'_Hirshfeld_moments_muB": [0.0, 0.0, 0.0, 0.0, 0.0, 0.0], "moment_of_the_cell_muB": 0.0, "work_function_eV": 4.14, "binding_within_the_cluster_lifted_off_and_frozen_eV": 7.65, "binding_of_that_frozen_cluster_to_the_slab_eV": 12.41, "distance_to_its_periodic_image_ang": 5.4, "atoms_from_its_middle_ang": ["Sb 2.68 -0.57 0.26", "Sb 2.31 2.24 0.23", "Sb -0.51 1.89 0.32", "Sb -0.15 -0.94 0.36", "Sb -0.33 -4.46 -0.58", "Sb -4.00 1.84 -0.59"], "nearest_slab_atoms_ang": ["N -0.35 -4.40 -2.76", "N -3.94 1.87 -2.77", "Zr 2.80 3.22 -2.62", "Zr -6.24 1.41 -2.65", "Zr 0.11 -6.70 -2.65", "Zr -1.66 2.31 -2.52", "Zr -0.78 -2.10 -2.51", "Zr -3.52 -0.43 -2.64", "Zr 1.94 -3.98 -2.64", "Zr 1.01 0.55 -2.12", "Zr 3.66 -1.27 -2.61", "Zr -2.65 -4.85 -2.64", "Zr -4.40 4.16 -2.65", "N 0.54 2.81 -2.76", "N 3.27 0.97 -2.76"]}, "heaped": {"shape": "three-dimensional", "raised_atoms": 1, "distances_between_neighbours_ang": [2.81, 2.81, 2.82, 2.84, 2.85, 2.91, 3.29], "each_atom's_nearest_in_the_slab_ang": ["Zr 2.99, N 3.10, Zr 3.29", "N 4.59", "N 2.81, Zr 2.99, Zr 3.07", "Zr 3.11, Zr 3.17, N 3.47, N 3.49", "Zr 3.05, Zr 3.24, N 3.38", "Zr 3.02, Zr 3.22, N 3.31"], "heights_over_the_clean_slab's_highest_atom_but_H_ang": [2.77, 4.4, 2.47, 2.87, 2.85, 2.81], "largest_move_of_a_slab_atom_but_H_ang": 0.61, "bader_charge_e": -2.32, "atoms'_Hirshfeld_moments_muB": [0.0, 0.0, 0.0, 0.0, 0.0, 0.0], "moment_of_the_cell_muB": 0.0, "work_function_eV": 4.29, "binding_within_the_cluster_lifted_off_and_frozen_eV": 10.65, "binding_of_that_frozen_cluster_to_the_slab_eV": 9.14, "distance_to_its_periodic_image_ang": 5.9, "atoms_from_its_middle_ang": ["Sb 1.72 0.35 -0.26", "Sb -0.29 1.43 1.37", "Sb 0.59 3.42 -0.56", "Sb -1.35 -2.72 -0.16", "Sb 1.48 -2.45 -0.18", "Sb -2.16 -0.02 -0.22"], "nearest_slab_atoms_ang": ["N 1.18 4.00 -3.24", "Zr -1.11 3.50 -3.01", "Zr 1.55 1.70 -2.92", "Zr -2.87 0.78 -3.04", "Zr 2.48 -2.80 -3.04", "N 2.05 -0.57 -3.20", "Zr -2.00 -3.66 -3.05", "Zr -0.18 -1.01 -2.56", "N -2.46 -1.44 -3.19", "N 0.24 -3.27 -3.22"]}}, "lone_adatom": {"binding_against_the_free_atom_eV": {"r²SCAN+rVV10": 3.49, "RPBE": 2.58, "PBEsol": 3.51}, "in_r²SCAN+rVV10": {"each_atom's_nearest_in_the_slab_ang": ["N 2.18"], "heights_over_the_clean_slab's_highest_atom_but_H_ang": [2.0], "largest_move_of_a_slab_atom_but_H_ang": 0.18, "bader_charge_e": -0.51, "atoms'_Hirshfeld_moments_muB": [0.0], "moment_of_the_cell_muB": 0.0, "work_function_eV": 2.75}}, "free_atom's_unpaired_electrons": {"r²SCAN+rVV10": 3.0, "RPBE": 3.0, "PBEsol": 3.0}, "clean_slab_in_r²SCAN+rVV10": {"work_function_eV": 2.29}, "other_runs": "Those of the lone adatom, the clean slab and the other references are in this pair's record of two atoms, and each smaller cluster's in its own.", "notes_on_the_results": {"doubts": ["The program questioned the state or energy of the heaped cluster of 5 in r²SCAN+rVV10 (density_in_vacuum), the heaped cluster of 5 in RPBE (density_in_vacuum), the heaped cluster in r²SCAN+rVV10 (density_in_vacuum) and the heaped cluster in RPBE (density_in_vacuum)."]}, "run_times": ["relaxations with a learned potential, and not DFT, 5 runs (110 atoms): 1 to 27 s each on one shared H100.", "search for a cluster's structures on the learned potential PET-MAD-S v1.6.0 (110 atoms): 664 s on 8 vCPUs (AMD EPYC).", "search for a cluster's structures on the learned potential PET-OMat-S v1.0.0 (110 atoms): 519 s on 8 vCPUs (AMD EPYC).", "r²SCAN+rVV10 points of a first look at a cluster, in the DFT code, 11 runs (110 atoms): 97 to 459 s each on 8 vCPUs (AMD EPYC, AMD EPYC 9755, Intel Xeon).", "r²SCAN+rVV10 points of a first look at a cluster (first steps chosen on PET-MAD-S v1.6.0, corrected to them), in the DFT code, 6 runs (110 atoms): 121 to 262 s each on 8 vCPUs (AMD EPYC, AMD EPYC 9755, Intel Xeon).", "r²SCAN+rVV10 points of a first look at a cluster (first steps chosen on PET-OMat-S v1.0.0, corrected to them), in the DFT code, 7 runs (110 atoms): 125 to 233 s each on 8 vCPUs (AMD EPYC, AMD EPYC 9755, Intel Xeon).", "r²SCAN+rVV10 points that relax a cluster (first steps chosen on PET-MAD-S v1.6.0, corrected to them), in the DFT code (110 atoms): 134 s on 8 vCPUs (AMD EPYC).", "r²SCAN+rVV10 points that relax a cluster, with the search for lower states, in the DFT code (110 atoms): 777 s on 32 vCPUs (AMD EPYC).", "r²SCAN+rVV10 points that relax a cluster, with the search for lower states (first steps chosen on PET-MAD-S v1.6.0, corrected to them), in the DFT code (110 atoms): 1,725 s on 32 vCPUs (AMD EPYC).", "RPBE points that relax a cluster, with the search for lower states, in the DFT code (110 atoms): 687 s on 32 vCPUs (AMD EPYC).", "PBEsol points that relax a cluster, with the search for lower states, in the DFT code (110 atoms): 292 s on 32 vCPUs (AMD EPYC).", "r²SCAN+rVV10 single points of a cluster lifted off its slab, with the search for lower states, in the DFT code, 2 runs (6 atoms): 189 to 433 s each on 8 vCPUs (AMD EPYC, Intel Xeon).", "RPBE points that relax a cluster, with the search for lower states (first steps chosen on PET-MAD-S v1.6.0, corrected to them), in the DFT code (110 atoms): 349 s on 32 vCPUs (AMD EPYC).", "PBEsol points that relax a cluster, with the search for lower states (first steps chosen on PET-MAD-S v1.6.0, corrected to them), in the DFT code (110 atoms): 814 s on 32 vCPUs (Intel Xeon)."]}